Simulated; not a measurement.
{"series": "Mg clusters on α-cristobalite SiO₂(101) with 4.9 F per nm²", "what_changes": "the number of atoms", "about": "These values are gathered from the members' own records, and the series may have further members that aren't given here. A pair of members is compared in the methods that have both. The methods disagree on it if two put it in opposite orders, each by more than any stated margin, and it's otherwise too close to tell if one is within that margin. Signs are counted likewise. A percentage is null where the mean size is within the margin. Agreement between methods doesn't show that they're right.", "quantities": [{"quantity": "binding of the last atom, against a lone adatom, in eV", "methods_and_checks": ["Slab DFT in our DFT code, on the lowest flat and heaped clusters that a search with learned potentials and DFT found. Each semilocal method relaxed those, and any hybrid's or VASP's values are single points. A positive binding is a gain. One that breaks or much stretches a bond of the slab counts as reacted, and is used only where no other was found, or where most clusters react. A cluster is heaped if an atom sits on top of others, or stands over 1.2 Å above one and clearly further from the slab, so an upright one counts. Any other is called flat, and can be tilted, puckered or even three-dimensional. Either may be a saddle. This method missed our own marks against measurements. In r²SCAN+rVV10, dimers' binding on metals had a median error of 47% (0.09 eV; always guessing the measured median gives 34%), too strong in 6 of 14, with the right sign in 10 of 11 changes over 0.1 eV. Lone atoms' binding, nearly all on metals, had a median error of 26% (0.53 eV; always guessing the measured median gives 15%), too strong in 21 of 26, with the right sign in 48 of 62 changes over 0.1 eV. Whether the flat cluster of six is the lower gave the observed wetting in 50 of 59 pairs, and wrongly said 'wets' in 9 and 'does not wet' in 0, while guessing that metals alone are wetted gets 50. No nitride, silica or passivated face was among these. The search can miss a form's lowest cluster, and the slab, its mesh or a sheet's cell can be too small. A search of twice the effort from another seed, on 25 random pairs whose surface mostly stays intact, ended over 0.1 eV lower for 8 of 129 structures and as much higher for 1 (by at most 1.2 eV, or 11% of that one's binding against free atoms). It found 6 forms that the first hadn't, and missed 3. With a denser mesh (and a metal one layer thicker) or a wider sheet, the binding per atom of 12 clusters of four against free atoms moved by at most 0.09 eV (2%). Heaped less flat moved by at most 0.11 eV (10% of its mean size), but for one case whose new search missed the lowest heap, by 2.0 eV."], "members": [{"member": "2 atoms", "r²SCAN+rVV10": 0.12, "PBEsol": 0.15, "rev-vdW-DF2": 0.04, "HSE06+D3(BJ)": 0.12}, {"member": "3 atoms", "note": "Its flat form's atoms differ in height by 1.2 Å, so that form isn't a level layer.", "r²SCAN+rVV10": 0.41, "PBEsol": 0.49, "rev-vdW-DF2": 0.18}, {"member": "4 atoms", "note": "Its flat form's atoms differ in height by 1.1 Å, so that form isn't a level layer. Its own record lists doubts.", "r²SCAN+rVV10": 1.0, "PBEsol": 1.07, "rev-vdW-DF2": 0.59}, {"member": "5 atoms", "note": "Its flat form's atoms differ in height by 1.0 Å, so that form isn't a level layer. Its own record lists doubts.", "r²SCAN+rVV10": 0.43, "PBEsol": 0.49, "rev-vdW-DF2": 0.24}, {"member": "6 atoms", "note": "Its flat form's atoms differ in height by 1.3 Å, so that form isn't a level layer.", "r²SCAN+rVV10": 0.54, "PBEsol": 0.61, "rev-vdW-DF2": 0.3}], "agreement": {"margin": 0.05, "all methods": {"on_each_member's_sign": {"agree": 4, "disagree": 0, "too_close_to_tell": 1}, "on_each_pair's_order": {"agree": 9, "disagree": 0, "too_close_to_tell": 1}}, "PBEsol against r²SCAN+rVV10": {"on_each_member's_sign": {"agree": 5, "disagree": 0}, "on_each_pair's_order": {"agree": 9, "disagree": 0, "too_close_to_tell": 1}, "mean_difference": 0.062, "mean_absolute_difference_as_percent_of_the_mean_size": 12.4, "mean_absolute_difference_in_changes_between_members_as_percent_of_their_mean_size": 5.8}, "rev-vdW-DF2 against r²SCAN+rVV10": {"on_each_member's_sign": {"agree": 4, "disagree": 0, "too_close_to_tell": 1}, "on_each_pair's_order": {"agree": 9, "disagree": 0, "too_close_to_tell": 1}, "mean_difference": -0.23, "mean_absolute_difference_as_percent_of_the_mean_size": 46.0, "mean_absolute_difference_in_changes_between_members_as_percent_of_their_mean_size": 37.6}}}, {"quantity": "energy per atom over the bulk metal, in eV", "methods_and_checks": ["Slab DFT in our DFT code, on the lowest flat and heaped clusters that a search with learned potentials and DFT found. Each semilocal method relaxed those, and any hybrid's or VASP's values are single points. A positive binding is a gain. One that breaks or much stretches a bond of the slab counts as reacted, and is used only where no other was found, or where most clusters react. A cluster is heaped if an atom sits on top of others, or stands over 1.2 Å above one and clearly further from the slab, so an upright one counts. Any other is called flat, and can be tilted, puckered or even three-dimensional. Either may be a saddle. This method missed our own marks against measurements. In r²SCAN+rVV10, dimers' binding on metals had a median error of 47% (0.09 eV; always guessing the measured median gives 34%), too strong in 6 of 14, with the right sign in 10 of 11 changes over 0.1 eV. Lone atoms' binding, nearly all on metals, had a median error of 26% (0.53 eV; always guessing the measured median gives 15%), too strong in 21 of 26, with the right sign in 48 of 62 changes over 0.1 eV. Whether the flat cluster of six is the lower gave the observed wetting in 50 of 59 pairs, and wrongly said 'wets' in 9 and 'does not wet' in 0, while guessing that metals alone are wetted gets 50. No nitride, silica or passivated face was among these. The search can miss a form's lowest cluster, and the slab, its mesh or a sheet's cell can be too small. A search of twice the effort from another seed, on 25 random pairs whose surface mostly stays intact, ended over 0.1 eV lower for 8 of 129 structures and as much higher for 1 (by at most 1.2 eV, or 11% of that one's binding against free atoms). It found 6 forms that the first hadn't, and missed 3. With a denser mesh (and a metal one layer thicker) or a wider sheet, the binding per atom of 12 clusters of four against free atoms moved by at most 0.09 eV (2%). Heaped less flat moved by at most 0.11 eV (10% of its mean size), but for one case whose new search missed the lowest heap, by 2.0 eV."], "members": [{"member": "2 atoms", "r²SCAN+rVV10": 1.63, "PBEsol": 1.59, "rev-vdW-DF2": 1.22}, {"member": "3 atoms", "note": "Its flat form's atoms differ in height by 1.2 Å, so that form isn't a level layer.", "r²SCAN+rVV10": 1.51, "PBEsol": 1.45, "rev-vdW-DF2": 1.16}, {"member": "4 atoms", "note": "Its flat form's atoms differ in height by 1.1 Å, so that form isn't a level layer. Its own record lists doubts.", "r²SCAN+rVV10": 1.3, "PBEsol": 1.24, "rev-vdW-DF2": 1.03}, {"member": "5 atoms", "note": "Its flat form's atoms differ in height by 1.0 Å, so that form isn't a level layer. Its own record lists doubts.", "r²SCAN+rVV10": 1.3, "PBEsol": 1.22, "rev-vdW-DF2": 1.03}, {"member": "6 atoms", "note": "Its flat form's atoms differ in height by 1.3 Å, so that form isn't a level layer.", "r²SCAN+rVV10": 1.27, "PBEsol": 1.19, "rev-vdW-DF2": 1.01}], "agreement": {"margin": 0.04, "all methods": {"on_each_member's_sign": {"agree": 5, "disagree": 0}, "on_each_pair's_order": {"agree": 7, "disagree": 0, "too_close_to_tell": 3}}, "PBEsol against r²SCAN+rVV10": {"on_each_member's_sign": {"agree": 5, "disagree": 0}, "on_each_pair's_order": {"agree": 7, "disagree": 0, "too_close_to_tell": 3}, "mean_difference": -0.064, "mean_absolute_difference_as_percent_of_the_mean_size": 4.6, "mean_absolute_difference_in_changes_between_members_as_percent_of_their_mean_size": 10.8}, "rev-vdW-DF2 against r²SCAN+rVV10": {"on_each_member's_sign": {"agree": 5, "disagree": 0}, "on_each_pair's_order": {"agree": 7, "disagree": 0, "too_close_to_tell": 3}, "mean_difference": -0.312, "mean_absolute_difference_as_percent_of_the_mean_size": 22.3, "mean_absolute_difference_in_changes_between_members_as_percent_of_their_mean_size": 40.9}}}, {"quantity": "heaped less flat, for the whole cluster (positive if flat is lower), in eV", "methods_and_checks": ["Slab DFT in our DFT code, on the lowest flat and heaped clusters that a search with learned potentials and DFT found. Each semilocal method relaxed those, and any hybrid's or VASP's values are single points. A positive binding is a gain. One that breaks or much stretches a bond of the slab counts as reacted, and is used only where no other was found, or where most clusters react. A cluster is heaped if an atom sits on top of others, or stands over 1.2 Å above one and clearly further from the slab, so an upright one counts. Any other is called flat, and can be tilted, puckered or even three-dimensional. Either may be a saddle. This method missed our own marks against measurements. In r²SCAN+rVV10, dimers' binding on metals had a median error of 47% (0.09 eV; always guessing the measured median gives 34%), too strong in 6 of 14, with the right sign in 10 of 11 changes over 0.1 eV. Lone atoms' binding, nearly all on metals, had a median error of 26% (0.53 eV; always guessing the measured median gives 15%), too strong in 21 of 26, with the right sign in 48 of 62 changes over 0.1 eV. Whether the flat cluster of six is the lower gave the observed wetting in 50 of 59 pairs, and wrongly said 'wets' in 9 and 'does not wet' in 0, while guessing that metals alone are wetted gets 50. No nitride, silica or passivated face was among these. The search can miss a form's lowest cluster, and the slab, its mesh or a sheet's cell can be too small. A search of twice the effort from another seed, on 25 random pairs whose surface mostly stays intact, ended over 0.1 eV lower for 8 of 129 structures and as much higher for 1 (by at most 1.2 eV, or 11% of that one's binding against free atoms). It found 6 forms that the first hadn't, and missed 3. With a denser mesh (and a metal one layer thicker) or a wider sheet, the binding per atom of 12 clusters of four against free atoms moved by at most 0.09 eV (2%). Heaped less flat moved by at most 0.11 eV (10% of its mean size), but for one case whose new search missed the lowest heap, by 2.0 eV."], "members": [{"member": "3 atoms", "note": "Its flat form's atoms differ in height by 1.2 Å, so that form isn't a level layer.", "r²SCAN+rVV10": 0.2, "PBEsol": 0.06, "rev-vdW-DF2": 0.07}, {"member": "4 atoms", "note": "Its flat form's atoms differ in height by 1.1 Å, so that form isn't a level layer. Its own record lists doubts.", "r²SCAN+rVV10": -0.8, "PBEsol": -0.82, "rev-vdW-DF2": -0.5, "HSE06+D3(BJ)": -0.48}, {"member": "5 atoms", "note": "Its flat form's atoms differ in height by 1.0 Å, so that form isn't a level layer. Its own record lists doubts.", "r²SCAN+rVV10": -0.72, "PBEsol": -0.76, "rev-vdW-DF2": -0.47}, {"member": "6 atoms", "note": "Its flat form's atoms differ in height by 1.3 Å, so that form isn't a level layer.", "r²SCAN+rVV10": -0.66, "PBEsol": -0.73, "rev-vdW-DF2": -0.45, "HSE06+D3(BJ)": -0.55}], "agreement": {"margin": 0.05, "all methods": {"on_each_member's_sign": {"agree": 4, "disagree": 0}, "on_each_pair's_order": {"agree": 3, "disagree": 1, "too_close_to_tell": 2}}, "PBEsol against r²SCAN+rVV10": {"on_each_member's_sign": {"agree": 4, "disagree": 0}, "on_each_pair's_order": {"agree": 5, "disagree": 0, "too_close_to_tell": 1}, "mean_difference": -0.0675, "mean_absolute_difference_as_percent_of_the_mean_size": 11.3, "mean_absolute_difference_in_changes_between_members_as_percent_of_their_mean_size": 12.7}, "rev-vdW-DF2 against r²SCAN+rVV10": {"on_each_member's_sign": {"agree": 4, "disagree": 0}, "on_each_pair's_order": {"agree": 3, "disagree": 0, "too_close_to_tell": 3}, "mean_difference": 0.158, "mean_absolute_difference_as_percent_of_the_mean_size": 37.4, "mean_absolute_difference_in_changes_between_members_as_percent_of_their_mean_size": 43.5}, "HSE06+D3(BJ) against r²SCAN+rVV10": {"on_each_member's_sign": {"agree": 2, "disagree": 0}, "on_each_pair's_order": {"agree": 0, "disagree": 1}, "mean_difference": 0.215, "mean_absolute_difference_as_percent_of_the_mean_size": 29.5, "mean_absolute_difference_in_changes_between_members_as_percent_of_their_mean_size": 150.0}}}]}